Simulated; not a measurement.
{"material": "amorphous Ge₃₇Si₈Se₅₅", "family": "chalcogenide glasses", "design": {"Ge": 37, "As": 0, "Sb": 0, "Si": 8, "Ga": 0, "chalcogens": {"Se": 100}}, "nominal_atomic_percent": {"Ge": 37, "Si": 8, "Se": 55.0}, "method": "One small cell of this glass, which a learned potential quenched from the melt. r²SCAN-D3 in the DFT code relaxed the atoms without spin, in a cell whose volume the potential had set, and HSE06 was run on the result. A gap lies between a cell's highest filled and lowest empty levels at Γ. The gap without tail states leaves about four orbitals per hundred atoms out of each band. The formation energy is from the elements' crystals, with no correction. The quench is many orders of magnitude faster than any real melt's, and the glass has no hydrogen or pores, so a deposited film may be denser or lighter. This composition may crystallise or unmix when it is really melted. In tests r²SCAN-D3 lowered the potential's resting cells by 20 to 75 meV/atom, so the potential's structures are approximate.", "check_against_measurements": "None of these values has been checked against measurements.", "atoms_in_the_cell": {"Ge": 29, "Se": 43, "Si": 6}, "shows_crystalline_order": false, "formation_energy_ev_per_atom": -0.193, "r2scan_gap_ev": 0.756, "r2scan_gap_without_tail_states_ev": 1.552, "hse06_gap_ev": 1.124, "hse06_gap_without_tail_states_ev": 1.967, "relaxation": {"converged": true, "steps": 12, "energy_change_ev": -2.749, "largest_force_left_ev_per_angstrom": 0.043}, "structure_from_the_learned_potential": {"cubic_cell_side_angstrom": 12.962, "positions_angstrom": {"Ge": [[2.028, 4.231, 0.555], [7.561, 5.925, 12.068], [10.454, 6.65, 3.567], [12.049, 2.745, 6.773], [12.306, 0.722, 0.572], [10.035, 10.496, 5.724], [5.992, 2.06, 7.837], [4.572, 8.896, 8.172], [0.96, 2.79, 10.466], [12.216, 12.272, 4.149], [6.25, 4.232, 10.623], [9.076, 0.869, 5.183], [0.944, 8.272, 9.822], [10.625, 6.374, 6.185], [4.087, 1.707, 9.445], [1.456, 7.192, 5.352], [4.925, 11.359, 8.451], [2.011, 3.757, 4.212], [3.928, 11.055, 2.231], [11.02, 1.043, 10.296], [5.284, 5.415, 8.574], [9.028, 12.506, 8.813], [5.171, 4.903, 6.078], [1.579, 1.049, 2.122], [2.396, 7.675, 7.831], [8.534, 7.45, 2.109], [12.904, 6.905, 3.134], [6.547, 0.677, 11.685], [10.855, 7.169, 11.509]], "Se": [[7.49, 9.126, 3.504], [8.862, 10.03, 7.997], [10.059, 1.713, 12.615], [6.743, 12.69, 7.4], [2.908, 5.529, 8.756], [3.223, 6.377, 0.818], [0.3, 0.415, 11.213], [4.388, 12.501, 10.52], [0.114, 8.447, 1.273], [6.227, 7.515, 9.174], [11.779, 8.668, 6.404], [2.547, 12.28, 0.773], [9.801, 5.096, 12.303], [7.375, 2.12, 3.82], [12.07, 9.892, 9.974], [10.931, 1.282, 3.533], [3.45, 5.872, 4.505], [12.791, 5.216, 6.348], [5.536, 9.11, 5.984], [0.316, 4.609, 2.401], [10.2, 6.732, 9.068], [3.364, 2.803, 2.237], [8.179, 11.677, 11.114], [4.604, 2.623, 5.806], [7.693, 2.339, 10.055], [5.214, 9.847, 0.632], [2.487, 9.128, 11.446], [11.641, 3.233, 9.326], [0.356, 6.23, 11.199], [7.214, 5.724, 5.059], [4.335, 3.036, 11.478], [6.808, 5.929, 1.392], [3.064, 11.764, 6.958], [1.945, 1.79, 8.458], [1.465, 0.425, 4.426], [7.814, 12.408, 1.641], [2.649, 9.685, 3.734], [11.55, 12.249, 6.564], [5.153, 12.226, 3.866], [8.802, 8.999, 0.265], [10.075, 4.338, 3.128], [9.438, 3.084, 6.622], [11.315, 11.438, 0.599]], "Si": [[7.295, 10.171, 1.503], [10.759, 8.822, 8.478], [8.476, 3.874, 4.668], [4.079, 10.69, 5.206], [1.564, 7.505, 12.747], [9.411, 12.479, 12.95]]}}, "structure_relaxed_by_dft": {"cubic_cell_side_angstrom": 12.962, "positions_angstrom": {"Ge": [[1.854, 4.081, 0.493], [7.805, 6.308, 12.205], [10.514, 6.69, 3.803], [11.553, 2.027, 5.796], [12.456, 0.669, 0.445], [9.897, 10.833, 5.929], [6.059, 2.072, 7.938], [4.68, 8.768, 8.096], [0.827, 3.12, 10.132], [12.139, 12.005, 4.226], [5.899, 4.242, 10.926], [8.546, 0.619, 4.558], [1.128, 8.414, 9.778], [10.624, 6.569, 6.378], [3.888, 1.627, 9.201], [1.312, 6.918, 5.4], [4.779, 11.246, 8.43], [2.303, 3.405, 4.627], [3.939, 11.005, 2.208], [11.195, 0.974, 10.23], [5.19, 5.276, 8.611], [8.948, 12.729, 9.034], [5.108, 4.817, 6.121], [1.548, 0.859, 2.065], [2.409, 7.658, 7.74], [8.835, 7.464, 2.083], [12.903, 6.832, 2.967], [5.988, 0.768, 11.88], [11.151, 7.646, 11.784]], "Se": [[7.81, 9.212, 3.541], [8.994, 10.263, 8.287], [10.304, 1.779, 12.854], [6.543, 12.591, 7.48], [2.806, 5.553, 8.793], [3.423, 6.025, 0.556], [0.56, 0.7, 11.237], [4.12, 12.422, 10.397], [0.563, 8.452, 1.314], [6.245, 7.363, 9.139], [11.704, 8.952, 6.432], [2.583, 12.183, 0.674], [10.135, 5.709, 12.845], [7.291, 2.329, 3.277], [12.486, 10.196, 9.871], [10.863, 1.074, 3.5], [3.416, 5.778, 4.568], [12.805, 5.33, 6.414], [5.59, 9.012, 5.909], [0.318, 4.635, 2.365], [10.392, 7.06, 9.385], [3.178, 2.635, 2.187], [8.106, 11.931, 11.292], [4.544, 2.573, 5.658], [7.308, 2.282, 10.344], [5.344, 9.898, 0.636], [2.764, 9.077, 11.397], [11.448, 3.024, 9.138], [0.4, 6.461, 11.116], [7.233, 5.646, 5.271], [3.927, 2.771, 11.363], [6.981, 6.076, 1.52], [2.904, 11.502, 6.909], [1.748, 1.798, 8.248], [1.323, 0.337, 4.322], [7.901, 12.454, 1.733], [2.67, 9.631, 3.676], [11.629, 12.545, 6.731], [5.122, 12.176, 3.888], [8.852, 9.085, 0.197], [10.181, 4.364, 3.338], [9.082, 2.526, 6.393], [11.407, 11.437, 0.499]], "Si": [[7.406, 10.195, 1.589], [10.956, 9.081, 8.612], [8.366, 3.806, 4.574], [4.09, 10.57, 5.192], [1.874, 7.406, 12.691], [9.481, 12.584, 0.076]]}}, "run_times": ["a learned potential's quench at 0.5 K/ps in LAMMPS, 4 melts to a run, 4 runs (400 atoms): 4,541 to 6,387 s each on 4 vCPUs (AMD EPYC, Intel Xeon).", "a learned potential's quench of 6 small cells in LAMMPS (78 atoms): 339 s on 4 vCPUs (Intel Xeon).", "r²SCAN-D3 relaxation, 6 runs (78 to 82 atoms): 79 to 149 s each on 16 vCPUs (AMD EPYC).", "r²SCAN-D3 single point, 6 runs (78 to 82 atoms): 10 to 35 s each on 16 vCPUs (AMD EPYC, Intel Xeon).", "HSE06 single point, 6 runs (78 to 82 atoms): 24 to 70 s each on 16 vCPUs (AMD EPYC, Intel Xeon)."]}